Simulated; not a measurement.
{"property": "energy of a planar fault", "host": "Sc", "host_structure": "hcp", "fault": "coherent twin boundary on (1 0 -1 1)", "series": ["The coherent twin boundary on (1 0 -1 1) in hcp crystals", "Planar faults in hcp Sc"], "definition": "The energy is the excess over the perfect crystal, for each unit of the fault's area. The crystal is mirrored across the boundary.", "method": "r²SCAN, with plane waves and PAW, in a periodic cell of 28 atoms with no vacuum, and two boundaries in its 35 Å. The learned potential PET-MAD relaxed 32 shaken starts, of which 28 covered the two sides' translations, and 4 in cells doubled in the plane. r²SCAN relaxed the ideal structure, the potential's lowest and a shake of the best, with the atoms and the cell's third vector free. No atom was added or removed. The plane waves faded out smoothly about a cutoff of 330 eV, with Gaussian smearing of 0.2 eV, and energies are taken to zero width. It was relaxed on 12×7×1 k-points, and its energy is on 24×13×3. r²SCAN gives the perfect crystal a moment of up to 0.64 μB an atom, though it isn't a magnet, so every run was without spin. PBEsol, RPBE and LDA repeated it as single points on r²SCAN's structures, at 300, 300 and 300 eV. The structures were scaled by 0.983 for PBEsol, 1.009 for RPBE and 0.967 for LDA, which brings the pure host to that functional's own volume. There is no spin–orbit coupling, and no vibration or temperature. Neighbours are listed out to 3.95 Å, or to 1.22 times the nearest one's distance if that is more.", "known_errors": "Boundaries of this sort haven't been checked against measurements. Cells half as long again moved 14 faults' energies by 1.2 mJ/m² (0.5%) on average, and at most by 9 (2.5%). A search with about three times the starts changed none of 19 boundaries drawn at random. A metal's expansion is an estimate, corrected by the finer mesh's stress and a guessed stiffness, and can differ by 0.05 Å from its relaxed structure's.", "fault_energy_mJ_per_m2": {"r2SCAN": 88.1, "PBEsol": 89.0, "RPBE": 94.3, "LDA": 78.6}, "agreement": "The methods agree on the sign. They span 15.7, or 18% of their mean size.", "at_the_fault_r2SCAN": {"energy_for_each_cell_of_the_plane_meV": 108.9, "area_of_that_cell_ang2": 19.8, "on_the_coarser_mesh_mJ_per_m2": 88.3, "expansion_along_the_normal_ang": 0.02, "nearest_inequivalent_atoms": [{"element": "Sc", "height_ang": -5.26, "neighbours_ang": "2 Sc at 3.230, 3 Sc at 3.236, 1 Sc at 3.258, 4 Sc at 3.330, 2 Sc at 3.346"}, {"element": "Sc", "height_ang": -4.85, "neighbours_ang": "1 Sc at 3.219, 2 Sc at 3.230, 1 Sc at 3.235, 2 Sc at 3.244, 2 Sc at 3.319, 4 Sc at 3.330"}, {"element": "Sc", "height_ang": -2.72, "neighbours_ang": "1 Sc at 3.041, 1 Sc at 3.163, 2 Sc at 3.244, 2 Sc at 3.292, 2 Sc at 3.329, 2 Sc at 3.346, 2 Sc at 3.474"}, {"element": "Sc", "height_ang": -2.31, "neighbours_ang": "1 Sc at 3.163, 2 Sc at 3.197, 1 Sc at 3.258, 2 Sc at 3.292, 2 Sc at 3.319, 2 Sc at 3.329, 2 Sc at 3.348"}, {"element": "Sc", "height_ang": 0.0, "neighbours_ang": "2 Sc at 3.041, 4 Sc at 3.197, 2 Sc at 3.202, 1 Sc at 3.212, 2 Sc at 3.329"}, {"element": "Sc", "height_ang": 0.0, "neighbours_ang": "2 Sc at 3.202, 1 Sc at 3.212, 2 Sc at 3.329, 4 Sc at 3.348, 4 Sc at 3.474"}]}, "starts_on_the_coarser_mesh_r2SCAN": [{"start": "the ideal structure", "atoms": 28, "energy_mJ_per_m2": 88.3, "sideways_move_from_the_ideal_ang": 0.0, "ended": "as the one given"}, {"start": "the potential's lowest", "atoms": 28, "energy_mJ_per_m2": 88.1, "sideways_move_from_the_ideal_ang": 0.0}, {"start": "a shake of the best", "atoms": 28, "energy_mJ_per_m2": 88.2, "sideways_move_from_the_ideal_ang": 0.0}], "perfect_crystal_r2SCAN": {"space_group": "P6_3/mmc (194)", "unstrained_cell_to_which_the_indices_refer": {"a_ang": 3.329, "b_ang": 3.329, "c_ang": 5.202, "alpha": 90.0, "beta": 90.0, "gamma": 120.0}, "bulk_modulus_at_fixed_shape_and_sites_GPa": 55, "atoms": [{"element": "Sc", "neighbours_ang": "6 Sc at 3.234, 6 Sc at 3.329"}]}, "structure_r2SCAN": {"space_group": "Cmcm (63)", "cell_ang": [[3.329, 0.0, 0.0], [1.664, 5.948, 0.0], [0.0, 0.0, 35.339]], "atoms_ang": ["Sc 1.664 4.914 1.051", "Sc 1.664 1.714 1.461", "Sc 3.329 3.513 3.573", "Sc 3.329 0.304 3.979", "Sc 1.664 2.098 6.107", "Sc 3.329 4.909 6.517", "Sc 1.664 3.458 8.828", "Sc 3.329 0.722 8.828", "Sc 3.329 4.909 11.139", "Sc 1.664 2.098 11.549", "Sc 3.329 0.304 13.678", "Sc 3.329 3.513 14.083", "Sc 1.664 1.714 16.196", "Sc 1.664 4.914 16.606", "Sc 3.329 3.109 18.720", "Sc 1.664 0.362 19.130", "Sc 1.664 4.510 21.242", "Sc 3.329 1.772 21.648", "Sc 3.329 5.925 23.777", "Sc 1.664 3.114 24.187", "Sc 3.329 1.354 26.498", "Sc 3.329 4.566 26.498", "Sc 1.664 3.114 28.809", "Sc 3.329 5.925 29.218", "Sc 3.329 1.772 31.347", "Sc 1.664 4.510 31.753", "Sc 1.664 0.362 33.865", "Sc 3.329 3.109 34.275"]}, "run_times": ["r²SCAN relaxation of the perfect crystal, in the DFT code (2 atoms): 36 s on 8 vCPUs (AMD EPYC).", "a search of a boundary's structures on the learned potential PET-MAD (28 atoms): 38 s on 16 vCPUs (AMD EPYC).", "r²SCAN relaxation of a fault, with single points of it and of the perfect crystal, in the DFT code (28 atoms): 698 s on 16 vCPUs (AMD EPYC).", "PBEsol search for the perfect crystal's volume, in the DFT code (2 atoms): 21 s on 8 vCPUs (Intel Xeon).", "PBEsol single points on r²SCAN's structures, in the DFT code (28 atoms): 203 s on 16 vCPUs (Intel Xeon).", "RPBE search for the perfect crystal's volume, in the DFT code (2 atoms): 21 s on 8 vCPUs (Intel Xeon).", "RPBE single points on r²SCAN's structures, in the DFT code (28 atoms): 179 s on 16 vCPUs (Intel Xeon).", "LDA search for the perfect crystal's volume, in the DFT code (2 atoms): 22 s on 8 vCPUs (Intel Xeon).", "LDA single points on r²SCAN's structures, in the DFT code (28 atoms): 95 s on 16 vCPUs (Intel Xeon)."]}